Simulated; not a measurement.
{"series": "Paramagnetic pairs with Al on a site of Ga in crystalline InGaZnO₄, with Ga and Zn ordered in rows, at the charge +2", "what_changes": "its partner (a small v is a vacancy)", "about": "These values are gathered from the members' own records, and the series may have further members that aren't given here. A pair of members is compared in the methods that have both. The methods disagree on it if two put it in opposite orders, each by more than any stated margin, and it's otherwise too close to tell if one is within that margin. Signs are counted likewise. A percentage is null where the mean size is within the margin. Agreement between methods doesn't show that they're right.", "quantities": [{"quantity": "the principal hyperfine coupling of ⁶⁹Ga, for the shell and along the axis where it's largest in HSE06, in MHz", "methods_and_checks": ["These are calculated by DFT in VASP, in HSE06, a dielectric-dependent PBE0, r²SCAN and PBEsol, all at HSE06's static structure, with no spin–orbit coupling. Even in the hybrids, a small isotropic part can be off by tens of per cent or more for that reason, as each record's tests on radicals show. Each cell has one k-point. For the same spin density a coupling goes as 1/S. Against measured couplings, HSE06's median error in size was 7% for nuclei other than transition-metal guests' own, which passed our check, and 39% for those, which missed it: d³ and d⁵ ions were too small, and the d⁷ and d⁸ ions of Co, Ni and Cu too large."], "members": [{"member": "F_i, S = 3/2", "HSE06": -34.1, "DD-PBE0": -34.0, "r²SCAN": -30.8, "PBEsol": -23.8}, {"member": "N_O, S = 1/2", "note": "on site 1 of O's 4 kinds (2 Ga and 2 Zn at a mean 1.99 Å in the crystal)", "HSE06": -2.56, "DD-PBE0": -2.54, "r²SCAN": -3.48, "PBEsol": -3.65}], "agreement": {"margin": 1.0, "all methods": {"on_each_member's_sign": {"agree": 2, "disagree": 0}, "on_each_pair's_order": {"agree": 1, "disagree": 0}}, "DD-PBE0 against HSE06": {"on_each_member's_sign": {"agree": 2, "disagree": 0}, "on_each_pair's_order": {"agree": 1, "disagree": 0}, "mean_difference": 0.06, "mean_absolute_difference_as_percent_of_the_mean_size": 0.3, "mean_absolute_difference_in_changes_between_members_as_percent_of_their_mean_size": 0.3}, "r²SCAN against HSE06": {"on_each_member's_sign": {"agree": 2, "disagree": 0}, "on_each_pair's_order": {"agree": 1, "disagree": 0}, "mean_difference": 1.19, "mean_absolute_difference_as_percent_of_the_mean_size": 11.5, "mean_absolute_difference_in_changes_between_members_as_percent_of_their_mean_size": 13.4}, "PBEsol against HSE06": {"on_each_member's_sign": {"agree": 2, "disagree": 0}, "on_each_pair's_order": {"agree": 1, "disagree": 0}, "mean_difference": 4.61, "mean_absolute_difference_as_percent_of_the_mean_size": 31.1, "mean_absolute_difference_in_changes_between_members_as_percent_of_their_mean_size": 36.1}}}, {"quantity": "the principal hyperfine coupling of ¹¹⁵In, for the shell and along the axis where it's largest in HSE06, in MHz", "methods_and_checks": ["These are calculated by DFT in VASP, in HSE06, a dielectric-dependent PBE0, r²SCAN and PBEsol, all at HSE06's static structure, with no spin–orbit coupling. Even in the hybrids, a small isotropic part can be off by tens of per cent or more for that reason, as each record's tests on radicals show. Each cell has one k-point. For the same spin density a coupling goes as 1/S. Against measured couplings, HSE06's median error in size was 7% for nuclei other than transition-metal guests' own, which passed our check, and 39% for those, which missed it: d³ and d⁵ ions were too small, and the d⁷ and d⁸ ions of Co, Ni and Cu too large."], "members": [{"member": "F_i, S = 3/2", "HSE06": -6.2, "DD-PBE0": -5.97, "r²SCAN": -7.32, "PBEsol": -6.07}, {"member": "N_O, S = 1/2", "note": "on site 1 of O's 4 kinds (2 Ga and 2 Zn at a mean 1.99 Å in the crystal)", "HSE06": -27.3, "DD-PBE0": -26.7, "r²SCAN": -33.6, "PBEsol": -30.2}], "agreement": {"margin": 1.0, "all methods": {"on_each_member's_sign": {"agree": 2, "disagree": 0}, "on_each_pair's_order": {"agree": 1, "disagree": 0}}, "DD-PBE0 against HSE06": {"on_each_member's_sign": {"agree": 2, "disagree": 0}, "on_each_pair's_order": {"agree": 1, "disagree": 0}, "mean_difference": 0.415, "mean_absolute_difference_as_percent_of_the_mean_size": 2.5, "mean_absolute_difference_in_changes_between_members_as_percent_of_their_mean_size": 1.8}, "r²SCAN against HSE06": {"on_each_member's_sign": {"agree": 2, "disagree": 0}, "on_each_pair's_order": {"agree": 1, "disagree": 0}, "mean_difference": -3.71, "mean_absolute_difference_as_percent_of_the_mean_size": 22.1, "mean_absolute_difference_in_changes_between_members_as_percent_of_their_mean_size": 24.5}, "PBEsol against HSE06": {"on_each_member's_sign": {"agree": 2, "disagree": 0}, "on_each_pair's_order": {"agree": 1, "disagree": 0}, "mean_difference": -1.38, "mean_absolute_difference_as_percent_of_the_mean_size": 9.0, "mean_absolute_difference_in_changes_between_members_as_percent_of_their_mean_size": 14.4}}}, {"quantity": "the principal hyperfine coupling of ¹⁷O, for the shell and along the axis where it's largest in HSE06, in MHz", "methods_and_checks": ["These are calculated by DFT in VASP, in HSE06, a dielectric-dependent PBE0, r²SCAN and PBEsol, all at HSE06's static structure, with no spin–orbit coupling. Even in the hybrids, a small isotropic part can be off by tens of per cent or more for that reason, as each record's tests on radicals show. Each cell has one k-point. For the same spin density a coupling goes as 1/S. Against measured couplings, HSE06's median error in size was 7% for nuclei other than transition-metal guests' own, which passed our check, and 39% for those, which missed it: d³ and d⁵ ions were too small, and the d⁷ and d⁸ ions of Co, Ni and Cu too large."], "members": [{"member": "F_i, S = 3/2", "HSE06": -92.4, "DD-PBE0": -92.3, "r²SCAN": -91.1, "PBEsol": -56.2}, {"member": "N_O, S = 1/2", "note": "on site 1 of O's 4 kinds (2 Ga and 2 Zn at a mean 1.99 Å in the crystal)", "HSE06": -155.0, "DD-PBE0": -154.0, "r²SCAN": -160.0, "PBEsol": -122.0}], "agreement": {"margin": 1.0, "all methods": {"on_each_member's_sign": {"agree": 2, "disagree": 0}, "on_each_pair's_order": {"agree": 1, "disagree": 0}}, "DD-PBE0 against HSE06": {"on_each_member's_sign": {"agree": 2, "disagree": 0}, "on_each_pair's_order": {"agree": 1, "disagree": 0}, "mean_difference": 0.55, "mean_absolute_difference_as_percent_of_the_mean_size": 0.4, "mean_absolute_difference_in_changes_between_members_as_percent_of_their_mean_size": 1.4}, "r²SCAN against HSE06": {"on_each_member's_sign": {"agree": 2, "disagree": 0}, "on_each_pair's_order": {"agree": 1, "disagree": 0}, "mean_difference": -1.85, "mean_absolute_difference_as_percent_of_the_mean_size": 2.5, "mean_absolute_difference_in_changes_between_members_as_percent_of_their_mean_size": 10.1}, "PBEsol against HSE06": {"on_each_member's_sign": {"agree": 2, "disagree": 0}, "on_each_pair's_order": {"agree": 1, "disagree": 0}, "mean_difference": 34.6, "mean_absolute_difference_as_percent_of_the_mean_size": 28.0, "mean_absolute_difference_in_changes_between_members_as_percent_of_their_mean_size": 5.1}}}, {"quantity": "the principal hyperfine coupling of ⁶⁷Zn, for the shell and along the axis where it's largest in HSE06, in MHz", "methods_and_checks": ["These are calculated by DFT in VASP, in HSE06, a dielectric-dependent PBE0, r²SCAN and PBEsol, all at HSE06's static structure, with no spin–orbit coupling. Even in the hybrids, a small isotropic part can be off by tens of per cent or more for that reason, as each record's tests on radicals show. Each cell has one k-point. For the same spin density a coupling goes as 1/S. Against measured couplings, HSE06's median error in size was 7% for nuclei other than transition-metal guests' own, which passed our check, and 39% for those, which missed it: d³ and d⁵ ions were too small, and the d⁷ and d⁸ ions of Co, Ni and Cu too large."], "members": [{"member": "F_i, S = 3/2", "HSE06": -8.36, "DD-PBE0": -8.32, "r²SCAN": -8.51, "PBEsol": -6.56}, {"member": "N_O, S = 1/2", "note": "on site 1 of O's 4 kinds (2 Ga and 2 Zn at a mean 1.99 Å in the crystal)", "HSE06": 28.0, "DD-PBE0": 28.2, "r²SCAN": 25.2, "PBEsol": 32.2}], "agreement": {"margin": 1.0, "all methods": {"on_each_member's_sign": {"agree": 2, "disagree": 0}, "on_each_pair's_order": {"agree": 1, "disagree": 0}}, "DD-PBE0 against HSE06": {"on_each_member's_sign": {"agree": 2, "disagree": 0}, "on_each_pair's_order": {"agree": 1, "disagree": 0}, "mean_difference": 0.12, "mean_absolute_difference_as_percent_of_the_mean_size": 0.7, "mean_absolute_difference_in_changes_between_members_as_percent_of_their_mean_size": 0.4}, "r²SCAN against HSE06": {"on_each_member's_sign": {"agree": 2, "disagree": 0}, "on_each_pair's_order": {"agree": 1, "disagree": 0}, "mean_difference": -1.48, "mean_absolute_difference_as_percent_of_the_mean_size": 8.1, "mean_absolute_difference_in_changes_between_members_as_percent_of_their_mean_size": 7.3}, "PBEsol against HSE06": {"on_each_member's_sign": {"agree": 2, "disagree": 0}, "on_each_pair's_order": {"agree": 1, "disagree": 0}, "mean_difference": 3.0, "mean_absolute_difference_as_percent_of_the_mean_size": 16.5, "mean_absolute_difference_in_changes_between_members_as_percent_of_their_mean_size": 6.6}}}]}